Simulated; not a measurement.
{"formula": "Y2Sc2Ge2O", "space_group": "I4/mmm", "property": "Bader charges", "method": {"name": "r²SCAN, with Bader's analysis of the density", "program": "our DFT code", "known_error": "In our tests on over 100 crystals, our DFT code's and VASP's mean charges of an element differed by 0.01 e in the median, and by about 0.3 e at most, in perchlorates, where our DFT code's match a calculation with all the electrons."}, "notes": ["A Bader charge is not an oxidation state: in a salt it's usually smaller, and in an alloy it also counts how the atoms share the space.", "Our own script averages the atoms' charges, and gives any maximum of the density on a bond between two like atoms of a non-metal or metalloid to those atoms.", "Electrons between the atoms, as in an electride, count as an atom's unless the density has a maximum there.", "The remaining notes are on the crystal's structure and ground state.", "r²SCAN can give a metal moments that are too large, or that the real one lacks, and can choose the wrong order."], "values": {"mean_charges_e": {"Y": 1.59, "Sc": 1.51, "Ge": -2.35, "O": -1.51}, "mean_basin_volumes_Å3": {"Y": 17.7, "Sc": 11.0, "Ge": 34.7, "O": 12.2}}, "structure": {"cell": {"a": 4.226, "c": 15.543}, "sites": [["Y", "4e", 0, 0, 0.1742], ["Sc", "4c", 0, 0.5, 0], ["Ge", "4e", 0, 0, 0.37], ["O", "2a", 0, 0, 0]], "relaxed_in": "r²SCAN", "starting_structure": "a guess, made by putting other elements into another crystal's structure, and relaxing or resizing it with learned potentials"}, "ground_state": {"method": "r²SCAN", "program": "our DFT code", "energy_above_hull_meV_per_atom": 0, "magnetic_order": "ferromagnetic"}, "run_times": {"this_property": ["Our DFT code, r²SCAN single point with Bader charges (7 atoms, 784 k-points, spin-polarised): 43 s on 4 vCPUs (AMD EPYC)."]}}